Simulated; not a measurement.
{"formula": "CsScCl4", "space_group": "Pbcn", "property": "effective masses", "method": {"name": "r²SCAN+rVV10 without spin–orbit coupling or phonons, as the bare bands' conductivity masses, averaged over each edge's carriers at 300 K", "program": "The DFT code and BoltzTraP2 26.3.1"}, "notes": ["A carrier's mass is the harmonic mean over directions.", "The distance to the next band is the least at one k-point, among the states within 0.1 eV of the edge.", "A density-of-states mass gives the effective density of states at 300 K, and can lie under the conductivity mass where a band isn't parabolic.", "Values are capped at 50 mₑ. A heavier mass is only rough, and the interpolation's noise can make it far too light.", "The remaining notes are on the crystal's structure and ground state.", "The gap of a halide in r²SCAN+rVV10 is typically 25 to 35% too narrow, by our tests."], "caution": "Some of these results are doubtful; see the notes after them.", "structure": {"cell": {"a": 7.825, "b": 17.123, "c": 6.396}, "sites": [["Cs", "4c", 0, 0.1652, 0.25], ["Sc", "4c", 0, 0.435, 0.25], ["Cl", "8d", 0.1745, 0.4553, 0.5762], ["Cl", "8d", 0.2031, 0.3388, 0.1371]], "relaxed_in": "r²SCAN+rVV10", "starting_structure": "a guess, made by putting other elements into another crystal's structure, and relaxing or resizing it with learned potentials"}, "values": {"electron_mass_mₑ": 33, "electron_masses_by_direction_mₑ": {"along c": 23, "along a": 31, "along b": "over 50"}, "electron_density_of_states_mass_mₑ": 16, "effective_density_of_conduction_states_at_300_K_per_cm3": 1.6e+21, "conduction_bottom_at": "Γ", "distance_to_the_next_conduction_band_eV": 0.0, "hole_mass_mₑ": 5.9, "hole_masses_by_direction_mₑ": {"along a": 3.3, "along c": 5.6, "along b": 34}, "hole_density_of_states_mass_mₑ": 6.5, "effective_density_of_valence_states_at_300_K_per_cm3": 4.1e+20, "valence_top_at": "Γ", "distance_to_the_next_valence_band_eV": 0.0}, "ground_state": {"method": "r²SCAN+rVV10", "program": "dft", "energy_above_hull_meV_per_atom": 62, "magnetic_order": "none"}, "notes_on_the_results": {"notes": ["Electrons, whose edge lies at Γ: 23.0 mₑ along c, 31.3 along a and 62 along b, with a harmonic mean of 32.8. Their density-of-states mass, with all bands and valleys, is 15.8 mₑ. At the edge's own wavevector, the next band lies 0.04 eV higher. Among the states within 0.1 eV of the edge, that vertical distance falls to zero.", "A check of the slopes at some points suggests that the interpolation makes the electrons about 10% too heavy."], "on_the_method": {"known_error": "We have no test on bands as narrow as its electrons' and holes', whose masses depend strongly on the functional, and whose real carriers often hop as small polarons."}}, "run_times": {"this_property": ["r²SCAN+rVV10 single point with band energies, 5 runs (24 atoms, 12 k-points): from 15 s (bands at 22 k-points) to 1.9 min (bands at 320 k-points) on 16 vCPUs (Intel Xeon), summing to 4.8 min.", "r²SCAN+rVV10 single point with band energies (24 atoms, 12 k-points, bands at 1 k-point): 21 s on 4 vCPUs (Intel Xeon).", "BoltzTraP2, band interpolation and Boltzmann transport (24 atoms, 26 bands, 178 irreducible k-points): 6 s on 4 vCPUs (AMD EPYC).", "Together these used 78 vCPU-minutes."]}}